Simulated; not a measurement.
{"formula": "InGeF7", "space_group": "P2_1", "property": "lattice thermal conductivity", "of": {"temperature_K": 300}, "method": {"name": "the phonons' Boltzmann equation with three-phonon, four-phonon and isotope scattering, and wave-like tunnelling between branches, on forces from r²SCAN", "program": "The DFT code, phono3py 4.13 and FourPhonon 1.3, with our own scripts for the force constants", "known_error": "In our test of r²SCAN near 300 K on 44 crystals that are bonded in three dimensions, it lay typically 13% above single crystals' measured values and 50% above polycrystals', and one in ten was off by a factor of 2."}, "notes": ["The crystal is taken as perfectly ordered, and any mixing of its elements on one kind of site, as in a solid solution, would usually lower the conductivity, and greatly if their masses differ widely.", "The conductivity is a mean over directions, for the perfect lattice as it is at 0 K, whether or not that survives to this temperature.", "The force constants were fitted to the forces in 142 randomly displaced supercells, with Born charges found by perturbation theory with r²SCAN.", "The strongest bonds set the cubic forces' share, which says little of a loosely held atom.", "The carriers' medians are weighted by the heat that each mode carries, and that of the free path needn't be the product of the other two. These medians follow whichever modes still carry the heat, so more scattering can raise them.", "Branches are counted from the lowest at each wavevector.", "The phonons' mesh has 405 wavevectors, and a listed mode's share of the heat is that of all its equivalent wavevectors together. The modes nearest Γ also stand for the longer waves that the mesh misses, so their shares, and those of the lowest frequencies, depend on the mesh.", "Tunnelling between branches is in the conductivity, and is left out of the shares of the heat and of the medians.", "An element's sites are numbered in the order in which the structure lists them.", "Wavevectors q are in the reciprocal axes of the conventional cell.", "The remaining notes are on the crystal's structure and ground state.", "The gap of a halide in r²SCAN is typically 25 to 35% too narrow, by our tests."], "values": {"conductivity_W_per_m_K": 2.1, "conductivity_by_axis_W_per_m_K": {"a": 1.8, "b": 2.9, "c": 1.5}, "isotopically_pure_conductivity_W_per_m_K": 2.1, "conductivity_in_100_nm_grains_W_per_m_K": 1.8, "conductivity_by_axis_within_one_100_nm_grain_W_per_m_K": {"a": 1.7, "b": 2.5, "c": 1.4}, "frequency_below_which_heat_is_carried_in_100_nm_grains_cm-1": {"50%": 67, "90%": 457}, "percent_of_heat_by_the_lowest_three_branches_in_100_nm_grains": 64, "lattice_thermal_diffusivity_mm2_per_s": 0.75, "isochoric_heat_capacity_MJ_per_m3_K": 2.75, "heat_carriers": {"median_free_path_nm": 8.1, "median_speed_km_per_s": 2.6, "median_lifetime_ps": 2.9, "percent_of_heat_capacity_that_carries_half_the_heat": 1.2}, "frequency_below_which_heat_is_carried_cm-1": {"50%": 61, "90%": 331}, "percent_of_heat_by_frequency_cm-1": {"0 to 100": 75, "100 to 200": 11, "200 to 300": 4, "300 to 400": 2, "400 to 500": 2, "500 to 600": 4, "over 600": 3}, "percent_of_heat_by_branch": {"1": 27, "2": 29, "3": 14, "4": 4, "5": 2, "6": 2, "7 to 54": 23}, "modes_that_carry_the_most_heat": [{"branch": 1, "at": "q = (0, 1/9, 0)", "equivalent_wavevectors": 2, "frequency_cm-1": 22, "speed_km_per_s": 3.1, "lifetime_ps": 36, "percent_of_heat": 3.5}, {"branch": 2, "at": "q = (0, 0, 1/5)", "equivalent_wavevectors": 2, "frequency_cm-1": 27, "speed_km_per_s": 3.0, "lifetime_ps": 25, "percent_of_heat": 2.7}, {"branch": 1, "at": "q = (1/9, 1/9, 0)", "equivalent_wavevectors": 4, "frequency_cm-1": 23, "speed_km_per_s": 2.3, "lifetime_ps": 27, "percent_of_heat": 2.6}, {"branch": 2, "at": "q = (0, 1/9, 0)", "equivalent_wavevectors": 2, "frequency_cm-1": 30, "speed_km_per_s": 4.1, "lifetime_ps": 13, "percent_of_heat": 2.2}, {"branch": 2, "at": "q = (1/9, 1/9, 0)", "equivalent_wavevectors": 4, "frequency_cm-1": 27, "speed_km_per_s": 3.1, "lifetime_ps": 13, "percent_of_heat": 2.1}, {"branch": 2, "at": "q = (0, 1/9, 1/5)", "equivalent_wavevectors": 4, "frequency_cm-1": 34, "speed_km_per_s": 3.6, "lifetime_ps": 7.3, "percent_of_heat": 1.8}, {"branch": 1, "at": "q = (1/9, 0, 0)", "equivalent_wavevectors": 2, "frequency_cm-1": 16, "speed_km_per_s": 3.1, "lifetime_ps": 19, "percent_of_heat": 1.8}, {"branch": 2, "at": "q = (1/9, 0, 0)", "equivalent_wavevectors": 2, "frequency_cm-1": 29, "speed_km_per_s": 4.1, "lifetime_ps": 11, "percent_of_heat": 1.8}], "heat_capacity_weighted_anharmonic_linewidth_percent_of_frequency": 3.3, "cubic_forces_at_classical_thermal_displacements_percent_of_harmonic": 16, "four_phonon_percent_of_heat_carrying_phonons_scattering": 12, "tunnelling_percent_of_conductivity": 23}, "structure": {"cell": {"a": 5.518, "b": 5.256, "c": 7.898, "beta": 106.35}, "sites": [["In", "2a", 0.1353, 0, 0.2013], ["Ge", "2a", 0.3346, 0.0118, 0.7276], ["F", "2a", 0.0542, 0.209, 0.6897], ["F", "2a", 0.0547, 0.7069, 0.0152], ["F", "2a", 0.144, 0.727, 0.7075], ["F", "2a", 0.2837, 0.0098, 0.4925], ["F", "2a", 0.3962, 0.0305, 0.9561], ["F", "2a", 0.3806, 0.3248, 0.2533], ["F", "2a", 0.484, 0.8016, 0.273]], "relaxed_in": "r²SCAN", "starting_structure": "a guess, made by putting other elements into another crystal's structure, and relaxing or resizing it with learned potentials"}, "ground_state": {"method": "r²SCAN", "program": "dft", "energy_above_hull_meV_per_atom": 0, "magnetic_order": "none"}, "notes_on_the_results": {"notes": ["The conductivity would be 12% higher without four-phonon scattering, and 1% lower in the relaxation-time approximation.", "Our own correction for the longest sound waves, which phono3py's mesh samples poorly, gives 9% of the conductivity.", "The grains' walls are taken to scatter every phonon. The conductivity in grains includes 0.48 W/(m K) of tunnelling, which was calculated again with the walls' scattering added to the modes' widths. The values by axis within one grain include tunnelling.", "Tunnelling isn't calculated again for the mean values without four-phonon scattering and with one isotope of each element, but is held at 0.48 W/(m K).", "By the fitted force constants, the lowest optical mode at Γ is 58 cm⁻¹, with 43% of its kinetic energy on In, 39% on F (11% on F2) and 17% on Ge; and the lowest mode of the waves that double the cell, at q = (0, 0, 1/2), is 30 cm⁻¹, moving the atoms mostly along a, with 43% of its kinetic energy on In, 35% on F and 21% on Ge. Under 40 cm⁻¹ the fit can be off by tens of cm⁻¹, and can hide a weak instability. A mode can be low because its atoms are heavy, so these shares needn't show which atom is held most loosely.", "A separate calculation of its harmonic spectrum, by frozen waves, found no imaginary mode at its own wavevectors."]}, "run_times": {"this_property": ["Drawing of randomly displaced supercells: 4 s on 4 vCPUs (AMD EPYC).", "r²SCAN single point, 38 runs: from 15 s (54 atoms, 4 k-points) to 25 s (72 atoms, 4 k-points) on 4 vCPUs (AMD EPYC), summing to 13 min.", "r²SCAN single point, 108 runs: from 5 s (54 atoms, 2×2×2 k-mesh) to 51 s (90 atoms, 12 k-points) on 16 vCPUs (AMD EPYC), summing to 19 min.", "r²SCAN DFPT permittivity and Born charges with their ground state (18 atoms, 48 k-points, further k-points of its own for the field's response): 30 s on 16 vCPUs (AMD EPYC).", "phono3py and FourPhonon, phonon Boltzmann transport with three-phonon scattering and randomly sampled four-phonon processes, after a fit of force constants to given forces (18 atoms, 405 three-phonon q-points): 15 min on 16 vCPUs (AMD EPYC).", "Together these used 10 vCPU-hours."]}}